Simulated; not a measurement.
{"material": "P4/mmm FeNi(100) on F-43m GaSb(110)", "family": "metals on semiconductors and insulators", "design": {"substrate": "GaSb", "film": "FeNi", "fit": 1}, "method": "One abrupt interface between two stoichiometric slabs in vacuum, at 0 K, with the film strained to the substrate. Indices are on the axes of each space group's standard setting. Each crystal was relaxed beforehand in r²SCAN+rVV10 in VASP. The learned potential PET-MAD ranked its faces and endings, and with D3 chose the arrangement, and but for magnetic metals and some other magnets set the film's thinning and inner displacements and each slab's far face, which DFT holds as they are. r²SCAN+rVV10 in our DFT code (PAW, 480 eV, dipole correction) relaxed up to 6 Å on each side of the interface, and the same atoms of each slab alone, for up to three pairs of endings. The values are those of the pair with the highest work of separation less the cost of its two cuts, which is the potential's less what the bare slabs gain in DFT. Band edges are those of the unstrained bulk crystals in HSE06, plus any spin–orbit shift from r²SCAN in VASP, lined up by the atoms' potentials in each slab's middle, and followed to the interface along any field there.", "check_against_measurements": {"summary": "The barriers were compared with published measurements on 249 pairs, whatever face was measured and with a pair's two barriers related by its measured gap, and were 0.45 eV off for electrons and 0.53 for holes (root mean square), with the largest misses on wide gaps. Their differences between two substrates under one metal beat predicting none, though for electrons only narrowly without the gaps of over 5 eV, but those between two metals on one substrate didn't: they were 0.44 eV off against 0.38, though 70% of those measured at 0.2 eV or more had the right sign. The works were compared with those of 62 pairs, mostly from liquid drops on ceramics or glass and then raised by 28% (the median by which the solid metals' calculated surface energies exceed their liquids' measured surface tensions), and were 0.76 J/m² too high on average, most of all on nitrides, SiC and diamond, and their differences were worse than predicting none (1.04 against 0.54 J/m²). The dipole is unchecked. Where two metals' barriers were calculated to differ by 0.65 eV or more, the measured difference was typically a third of that, so a ranking of metals is the calculation's, and may not hold in real contacts. The 25 electron barriers that were calculated at 0.6 eV or less, with 1.5 eV or more for holes, were 0.5 eV too low on average. About a fifth of the library was added after this comparison: most of its magnets, ordered alloys and semimetals, every crystal of over 24 atoms, and those with Pr, Nd or a noble gas. Eleven electron barriers with those metals, seven of them Cr's, were then 0.77 eV off, or 0.43 without Cr on BN, which was 2.2 eV too low. Three more were stopped unfinished.", "properties": {"electron barrier": {"bar": "missed, with an error in a change of substrate of 0.63 eV, against a bar of 0.40 and 1.31 for predicting no change", "least_change_taken_as_resolved": "0.65 eV"}, "hole barrier": {"bar": "missed, with an error in a change of substrate of 0.80 eV, against a bar of 0.40 and 1.71 for predicting no change", "least_change_taken_as_resolved": "0.8 eV"}}, "failed": {"a barrier's change between two metals on one substrate": "an error of 0.44 eV, against a bar of 0.40 and 0.38 for predicting no change", "work of separation": "an error in a change of 1.04 J/m², against a bar of 0.45 and 0.54 for predicting no change"}}, "known_limit": "Against measurements of liquid metals on crystals with a gap, this method's works of separation did worse than predicting no change. They are those of ideal, clean faces, and can be many times the measured ones, above all on diamond, SiC and nitrides. Our DFT code often warns that a k-mesh, which is shifted off Γ, lacks the crystal's symmetry. For 107 bulk crystals with that warning, the HSE06 gaps were within 0.1 eV of VASP's. Its effect on the slabs is untested.", "warnings": ["r²SCAN often makes a magnetic metal's moments too large, as it may FeNi's.", "Nothing tests how far the two crystals would react in time, or whether this interface could be grown. Other faces, endings or oxygen contents can give very different values."], "substrate": {"formula": "GaSb", "space_group": "F-43m", "lattice_lengths_A": [6.11, 6.11, 6.11], "face": "(110)", "cells_in_the_ending": 1, "outer_planes_before_relaxing": "GaSb, GaSb at 2.2 Å", "on_the_relaxed_bare_face": "each element's outermost atom lies at a depth of 0.0 Å for Sb and 0.8 Å for Ga", "hse06_gap_eV": 0.61, "r2scan_rvv10_gap_without_spin_orbit_coupling_eV": 0.49, "spin_orbit_coupling_included": true, "bare_ionisation_energy_eV": 4.56, "bare_electron_affinity_eV": 3.95}, "film": {"formula": "FeNi", "space_group": "P4/mmm", "lattice_lengths_A": [2.498, 2.498, 3.536], "face": "(100)", "cells_in_the_ending": 1, "outer_planes_before_relaxing": "Ni, Fe at 1.2 Å, Ni at 2.5 Å", "on_the_relaxed_bare_face": "each element's outermost atom lies at a depth of 0.0 Å for Ni and 1.1 Å for Fe", "note": "The lattice lengths are the unstrained crystal's, and the bare levels the strained film's.", "bare_work_function_eV": 4.47}, "fit": "3 cells of FeNi(100) on 1 of GaSb(110), with [011] along [1-10], in 26.4 Å² and 52 atoms; the film is strained by −0.1% and −0.2% in the plane and +0.2% along its normal", "values": {"electron_barrier_eV": 0.5, "hole_barrier_eV": 0.12, "work_of_separation_J_per_m2": 2.91, "shortest_distance_across_A": 2.42, "interface_dipole_eV": 0.03}, "standard_errors": {"work_of_separation_J_per_m2": 0.33, "electron_barrier_eV": 0.02, "hole_barrier_eV": 0.02, "interface_dipole_eV": 0.23, "shortest_distance_across_A": 0.06}, "definitions": {"electron_barrier_eV": "The substrate's conduction edge less the Fermi level.", "hole_barrier_eV": "The Fermi level less the substrate's valence edge.", "work_of_separation_J_per_m2": "The energy to part the interface into two relaxed slabs, with the film still strained.", "shortest_distance_across_A": "The shortest distance between an atom of the substrate and one of the film.", "interface_dipole_eV": "How far joining raises the film's levels against the substrate's, from where a common vacuum level puts them.", "standard_errors": "Rough allowances for tied endings, a field in a slab, charge in r²SCAN's bands or a semimetal's gap on the k-mesh. They aren't statistical, and leave out the method's own error."}, "search": ["the learned potential PET-MAD, with D3's dispersion, relaxed 32 placings of 2 pairs of endings, and has a work of separation of 3.14 J/m² for this one", "GaSb ends, before relaxing and in one cell of its face, in GaSb, GaSb at 2.2 Å", "FeNi ends, before relaxing and in one cell of its face, in Ni, Fe at 1.2 Å, Ni at 2.5 Å", "FeNi's (100) is (110) on the fcc-like axes that are often used for it", "the potential has no spin, and was given Cr in place of Fe", "in the search, magnetic FeNi kept its bulk's structure throughout"], "other_endings": ["in the same DFT with FeNi ending in Fe, Ni at 1.2 Å, Fe at 2.5 Å, which ranks 0.63 J/m² behind: electron barrier 0.46 eV, hole barrier 0.15 eV, dipole −0.43 eV and work of separation 2.24 J/m², with a bare work function of 3.98 eV for FeNi and Fe–Ga nearest across (its joined cell's furthest atom, of Ga, moved 0.76 Å)", "another pair of endings ties with the first, in this ranking or in the potential's alone, so its values could have come first"], "bonding": "shortest distance across 2.42 Å (Ni–Ga, the film's atom first); contacts within 1.17 times their covalent radii and 0.7 Å of both atoms' shortest: Ni–Ga 15.2 per nm² at 2.42–2.56 Å, Fe–Ga 3.8 per nm² at 2.54 Å, Ni–Sb 15.2 per nm² at 2.55–2.66 Å, Fe–Sb 3.8 per nm² at 2.75 Å", "magnetism": ["bulk FeNi is ferromagnetic, with 2.9 µB on Fe and 0.7 µB on Ni and 3.5 µB for each formula unit, which came lowest from 10 collinear starts in VASP's r²SCAN before it was relaxed, by 135 meV for each magnetic atom; longer and non-collinear orders weren't tried, and the real crystal's may differ", "in our DFT code's spheres, which differ from VASP's, its magnetic atoms nearest the interface have 0.5 µB on Ni, against 0.9 µB on Ni at the bare face; inside the slab they have 2.9 µB on Fe and 0.8 µB on Ni", "with spins started as in the bulk, the joined cell has 53.7 µB, and its parts 55.0"], "moments_of_the_structures_atoms_bohr_magnetons": [-0.0, -0.0, -0.0, -0.0, -0.0, -0.0, -0.0, -0.0, -0.0, -0.0, -0.0, -0.0, -0.0, -0.0, -0.0, -0.0, -0.0, -0.0, 0.0, -0.0, -0.03, -0.01, 3.2, 0.78, 2.93, 0.76, 2.93, 0.78, 2.97, 0.77, 3.06, 0.46, 3.19, 0.78, 2.93, 0.76, 2.94, 0.76, 2.93, 0.78, 2.94, 0.54, 3.19, 0.78, 2.93, 0.76, 2.94, 0.77, 2.92, 0.78, 2.98, 0.51], "structure": {"cell_A": [[4.32, 0.0, 0.0], [0.0, 6.11, 0.0], [0.0, 0.0, 48.0]], "symbols": "Ga Sb Ga Sb Ga Sb Ga Sb Ga Sb Ga Sb Ga Sb Ga Sb Ga Sb Ga Sb Ga Sb Fe Ni Fe Ni Fe Ni Fe Ni Fe Ni Fe Ni Fe Ni Fe Ni Fe Ni Fe Ni Fe Ni Fe Ni Fe Ni Fe Ni Fe Ni", "substrate_atoms": 22, "positions_from_the_learned_potential_A": [[4.31, 0.46, 7.42], [2.15, 1.74, 6.64], [2.16, 3.03, 8.98], [0.0, 4.57, 9.1], [0.0, 0.01, 11.25], [2.16, 1.55, 11.21], [2.16, 3.05, 13.39], [0.0, 4.58, 13.39], [0.0, 0.0, 15.55], [2.16, 1.53, 15.55], [2.16, 3.05, 17.71], [0.0, 4.58, 17.71], [0.0, 0.0, 19.87], [2.16, 1.53, 19.87], [2.16, 3.05, 22.03], [0.0, 4.58, 22.03], [4.32, 0.01, 24.19], [2.16, 1.51, 24.18], [2.15, 3.08, 26.29], [4.32, 4.6, 26.36], [0.31, 5.5, 28.83], [1.94, 1.75, 28.64], [3.29, 3.64, 41.36], [4.01, 1.6, 40.11], [3.29, 3.64, 38.86], [4.01, 1.6, 37.61], [3.29, 3.64, 36.36], [4.01, 1.6, 35.1], [3.29, 3.64, 33.85], [4.01, 1.6, 32.6], [3.29, 3.64, 31.35], [4.01, 1.6, 30.1], [0.41, 5.68, 41.36], [1.13, 3.64, 40.11], [0.41, 5.68, 38.86], [1.13, 3.64, 37.61], [0.41, 5.68, 36.36], [1.13, 3.64, 35.1], [0.41, 5.68, 33.85], [1.13, 3.64, 32.6], [0.41, 5.68, 31.35], [1.13, 3.64, 30.1], [1.85, 1.6, 41.36], [2.57, 5.68, 40.11], [1.85, 1.6, 38.86], [2.57, 5.68, 37.61], [1.85, 1.6, 36.36], [2.57, 5.68, 35.1], [1.85, 1.6, 33.85], [2.57, 5.68, 32.6], [1.85, 1.6, 31.35], [2.57, 5.68, 30.1]], "relaxed_positions_A": [[4.31, 0.46, 7.42], [2.15, 1.74, 6.64], [2.16, 3.03, 8.98], [0.0, 4.57, 9.1], [0.0, 0.01, 11.25], [2.16, 1.55, 11.21], [2.16, 3.05, 13.39], [0.0, 4.58, 13.39], [0.0, 0.0, 15.55], [2.16, 1.53, 15.55], [2.16, 3.05, 17.71], [0.0, 4.58, 17.71], [0.0, 0.0, 19.87], [2.16, 1.53, 19.87], [2.16, 3.05, 22.03], [0.0, 4.58, 22.03], [4.33, -0.01, 24.2], [2.17, 1.5, 24.17], [2.15, 3.07, 26.28], [4.31, 4.6, 26.38], [0.31, 5.51, 28.85], [1.97, 1.8, 28.65], [3.29, 3.65, 41.38], [4.01, 1.61, 40.13], [3.29, 3.65, 38.88], [4.01, 1.61, 37.62], [3.29, 3.65, 36.37], [4.01, 1.62, 35.12], [3.29, 3.65, 33.85], [4.01, 1.62, 32.61], [3.29, 3.67, 31.25], [4.08, 1.58, 30.07], [0.41, 5.69, 41.38], [1.13, 3.65, 40.13], [0.41, 5.69, 38.88], [1.13, 3.65, 37.62], [0.41, 5.69, 36.37], [1.13, 3.65, 35.12], [0.41, 5.7, 33.88], [1.13, 3.65, 32.64], [0.38, 5.67, 31.39], [1.13, 3.66, 30.17], [1.85, 1.61, 41.38], [2.57, 5.69, 40.13], [1.85, 1.61, 38.88], [2.57, 5.69, 37.62], [1.85, 1.61, 36.37], [2.57, 5.68, 35.12], [1.85, 1.61, 33.89], [2.57, 5.68, 32.61], [1.88, 1.63, 31.4], [2.51, 5.73, 30.08]], "largest_force_eV_per_A": 0.045}, "run_times": ["structure search with the learned potential PET-MAD and D3 (52 atoms): 121 s on 16 vCPUs (AMD EPYC).", "r²SCAN+rVV10 potentials and edges of a bulk crystal in our DFT code (2 atoms): 4 s on 16 vCPUs (AMD EPYC).", "HSE06 band edges of a bulk crystal in our DFT code (2 atoms): 8 s on 16 vCPUs (AMD EPYC).", "r²SCAN+rVV10 relaxation of a slab in our DFT code, 5 runs (22 to 52 atoms): 36 to 547 s each on 16 vCPUs (Intel Xeon).", "r²SCAN+rVV10 single point of a slab in our DFT code, 5 runs (22 to 52 atoms): 61 to 445 s each on 16 vCPUs (Intel Xeon)."]}